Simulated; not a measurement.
{"series": "Single impacts of Xe on bare Pt(111), at 45° from the normal, aimed at point 16 of an evenly scattered sequence", "what_changes": "the impact's energy", "about": "These values are gathered from the members' own records, and the series may have further members that aren't given here. A pair of members is compared in the methods that have both. The methods disagree on it if two put it in opposite orders, each by more than any stated margin, and it's otherwise too close to tell if one is within that margin. Signs are counted likewise. A percentage is null where the mean size is within the margin. Agreement between methods doesn't show that they're right.", "quantities": [{"quantity": "the share of its energy that the projectile takes away, in %", "methods_and_checks": ["Each value is from one trajectory of a neutral atom into a slab at rest, by Born–Oppenheimer dynamics in VASP in the functional that is named. In r²SCAN this method passed our check against measured scattering and trapping of noble gases on Pt and W, which doesn't test damage or sputtering. The periodic cells are small, which can change what leaves and the damage. Such cells were tested against much larger ones with Ar, on a learned potential. Where either cell lost an atom off its top, both lost as many in about 70%. The counts of broken bonds differed by 28% of their mean. Bonds are judged by distance."], "members": [{"member": "4 eV", "note": "In r²SCAN: The Xe is reflected, and keeps 2.54 eV (63.5% of its energy). Nothing else leaves within 527 fs. No bond is left broken or new.", "r²SCAN": 63.5}, {"member": "6.8 eV", "note": "In r²SCAN: The Xe is reflected, and keeps 4.25 eV (62.6% of its energy). Nothing else leaves within 439 fs. No bond is left broken or new.", "r²SCAN": 62.6}, {"member": "14.3 eV", "note": "In r²SCAN: The Xe is reflected, and keeps 8.03 eV (56.1% of its energy). Nothing else leaves within 339 fs. No bond is left broken or new.", "r²SCAN": 56.1}]}, {"quantity": "the projectile's greatest depth beneath the host's highest atom, in Å", "methods_and_checks": ["Each value is from one trajectory of a neutral atom into a slab at rest, by Born–Oppenheimer dynamics in VASP in the functional that is named. In r²SCAN this method passed our check against measured scattering and trapping of noble gases on Pt and W, which doesn't test damage or sputtering."], "members": [{"member": "4 eV", "r²SCAN": -2.06}, {"member": "6.8 eV", "r²SCAN": -1.85}, {"member": "14.3 eV", "r²SCAN": -1.53}]}, {"quantity": "the greatest kinetic energy of any of the slab's atoms, in eV", "methods_and_checks": ["Each value is from one trajectory of a neutral atom into a slab at rest, by Born–Oppenheimer dynamics in VASP in the functional that is named. In r²SCAN this method passed our check against measured scattering and trapping of noble gases on Pt and W, which doesn't test damage or sputtering."], "members": [{"member": "4 eV", "r²SCAN": 0.35}, {"member": "6.8 eV", "r²SCAN": 0.56}, {"member": "14.3 eV", "r²SCAN": 1.86}]}, {"quantity": "the potential energy at the step with the greatest force on the projectile, in eV", "methods_and_checks": ["Single points in VASP on structures from one r²SCAN trajectory for each member, counted from the slab at rest and the projectile far away. All the methods share those structures, and what an impact leaves is partly chance, so their agreement doesn't make a jump between members a trend. No such energy has been checked against a measurement."], "members": [{"member": "4 eV", "r²SCAN": 1.19, "r²SCAN+rVV10": 0.89, "PBEsol": 0.8, "RPBE": 1.87}, {"member": "6.8 eV", "r²SCAN": 1.67, "r²SCAN+rVV10": 1.36, "PBEsol": 1.22, "RPBE": 2.38}, {"member": "14.3 eV", "r²SCAN": 4.68, "r²SCAN+rVV10": 4.32, "PBEsol": 3.89, "RPBE": 5.76}], "agreement": {"margin": 0.2, "all methods": {"on_each_member's_sign": {"agree": 3, "disagree": 0}, "on_each_pair's_order": {"agree": 3, "disagree": 0}}, "r²SCAN+rVV10 against r²SCAN": {"on_each_member's_sign": {"agree": 3, "disagree": 0}, "on_each_pair's_order": {"agree": 3, "disagree": 0}, "mean_difference": -0.323, "mean_absolute_difference_as_percent_of_the_mean_size": 12.9, "mean_absolute_difference_in_changes_between_members_as_percent_of_their_mean_size": 1.7}, "PBEsol against r²SCAN": {"on_each_member's_sign": {"agree": 3, "disagree": 0}, "on_each_pair's_order": {"agree": 3, "disagree": 0}, "mean_difference": -0.543, "mean_absolute_difference_as_percent_of_the_mean_size": 21.6, "mean_absolute_difference_in_changes_between_members_as_percent_of_their_mean_size": 11.5}, "RPBE against r²SCAN": {"on_each_member's_sign": {"agree": 3, "disagree": 0}, "on_each_pair's_order": {"agree": 3, "disagree": 0}, "mean_difference": 0.823, "mean_absolute_difference_as_percent_of_the_mean_size": 32.8, "mean_absolute_difference_in_changes_between_members_as_percent_of_their_mean_size": 11.5}}}]}